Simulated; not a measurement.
{"series": "Interstitials diffusing along the coincidence interface of Al3Sc(111) with N-terminated wurtzite AlN(000-1)", "what_changes": "the moving element", "about": "These values are gathered from the members' own records, and the series may have further members that aren't given here. A pair of members is compared in the methods that have both. The methods disagree on it if two put it in opposite orders, each by more than any stated margin, and it's otherwise too close to tell if one is within that margin. Signs are counted likewise. A percentage is null where the mean size is within the margin. Agreement between methods doesn't show that they're right.", "quantities": [{"quantity": "migration barrier in the easiest direction, in eV", "methods_and_checks": ["r²SCAN forms and saddles in the DFT code, from a learned potential's search, with the other methods as single points on those structures, scaled to their own lattices. They're at 0 K, with one defect in a small periodic cell. Each migration barrier counts from the lowest state in its own cell, so an interface that binds the mover can have a higher one than the crystal and still carry more. A migration barrier leaves out the cost of forming the defect. Antisites weren't sought beside a guest, while one of the host's own defects stands for any small group that was found with that atom less or more. Guests weren't tried inside the liner or cap. This sort missed its lab check, of activation energies along wires' interfaces. Differences between liners or caps were off by 0.39 eV, or 128% of their measured size. Real liners and caps are often amorphous, and ours are crystals. Unlike atoms of the wire have changed places beside the clean interface, so some may lie on the other element's sites. Sites here are named by their atoms in the clean cell. So a guest or vacancy in such an atom's place is really on the other sublattice, and its binding includes that antisite's removal, while the other element in its place restores the crystal's order."], "members": [{"member": "H as an interstitial", "r²SCAN": 0.71, "PBEsol": 0.73, "RPBE": 0.67}, {"member": "C as an interstitial", "r²SCAN": 1.58, "PBEsol": 1.58, "RPBE": 1.37}, {"member": "N as an interstitial", "r²SCAN": 1.35, "PBEsol": 1.26, "RPBE": 1.24}, {"member": "O as an interstitial", "r²SCAN": 1.09, "PBEsol": 0.95, "RPBE": 0.93}, {"member": "the Al interstitial", "r²SCAN": 1.48, "PBEsol": 1.64, "RPBE": 1.31}, {"member": "the Sc interstitial", "note": "At the interface its lowest form is Sc on Al and what that has displaced, which in r²SCAN is 1.54 eV under the lowest listed one with no antisite. In the perfect crystal its lowest form is Sc on Al and what that has displaced, which in r²SCAN is 0.26 eV under the lowest listed one with no antisite. For the Sc interstitial, at the interface: its lowest form has an atom on another element's site, and might come apart. For the Sc interstitial, at the interface: its route along [10-1] passes a form with an atom on another element's site, and such routes weren't sought systematically. For the Sc interstitial, at the interface: its highest hop along [10-1] moves 4 atoms at once, by 9.1 Å in all, in a cell only 11.6 Å wide, so its barrier may depend on that width.", "r²SCAN": 2.74, "PBEsol": 2.72, "RPBE": 2.54}], "agreement": {"margin": 0.05, "all methods": {"on_each_member's_sign": {"agree": 6, "disagree": 0}, "on_each_pair's_order": {"agree": 14, "disagree": 1}}, "PBEsol against r²SCAN": {"on_each_member's_sign": {"agree": 6, "disagree": 0}, "on_each_pair's_order": {"agree": 14, "disagree": 1}, "mean_difference": -0.0117, "mean_absolute_difference_as_percent_of_the_mean_size": 4.8, "mean_absolute_difference_in_changes_between_members_as_percent_of_their_mean_size": 15.7}, "RPBE against r²SCAN": {"on_each_member's_sign": {"agree": 6, "disagree": 0}, "on_each_pair's_order": {"agree": 15, "disagree": 0}, "mean_difference": -0.148, "mean_absolute_difference_as_percent_of_the_mean_size": 9.9, "mean_absolute_difference_in_changes_between_members_as_percent_of_their_mean_size": 9.6}}}, {"quantity": "segregation energy of the lowest state, in eV (negative where it's bound)", "methods_and_checks": ["r²SCAN forms and saddles in the DFT code, from a learned potential's search, with the other methods as single points on those structures, scaled to their own lattices. They're at 0 K, with one defect in a small periodic cell. Each migration barrier counts from the lowest state in its own cell, so an interface that binds the mover can have a higher one than the crystal and still carry more. A migration barrier leaves out the cost of forming the defect. Antisites weren't sought beside a guest, while one of the host's own defects stands for any small group that was found with that atom less or more. Guests weren't tried inside the liner or cap. This sort missed its lab check, of activation energies along wires' interfaces. Differences between liners or caps were off by 0.39 eV, or 128% of their measured size. Real liners and caps are often amorphous, and ours are crystals. Unlike atoms of the wire have changed places beside the clean interface, so some may lie on the other element's sites. Sites here are named by their atoms in the clean cell. So a guest or vacancy in such an atom's place is really on the other sublattice, and its binding includes that antisite's removal, while the other element in its place restores the crystal's order."], "members": [{"member": "H as an interstitial", "r²SCAN": -1.03, "PBEsol": -0.98, "RPBE": -0.96}, {"member": "C as an interstitial", "r²SCAN": -1.32, "PBEsol": -1.17, "RPBE": -1.09}, {"member": "N as an interstitial", "r²SCAN": -1.56, "PBEsol": -1.35, "RPBE": -1.41}, {"member": "O as an interstitial", "r²SCAN": -1.9, "PBEsol": -1.75, "RPBE": -1.64}, {"member": "the Al interstitial", "r²SCAN": -2.87, "PBEsol": -3.15, "RPBE": -2.67}, {"member": "the Sc interstitial", "note": "At the interface its lowest form is Sc on Al and what that has displaced, which in r²SCAN is 1.54 eV under the lowest listed one with no antisite. In the perfect crystal its lowest form is Sc on Al and what that has displaced, which in r²SCAN is 0.26 eV under the lowest listed one with no antisite. For the Sc interstitial, at the interface: its lowest form has an atom on another element's site, and might come apart. For the Sc interstitial, at the interface: its route along [10-1] passes a form with an atom on another element's site, and such routes weren't sought systematically. For the Sc interstitial, at the interface: its highest hop along [10-1] moves 4 atoms at once, by 9.1 Å in all, in a cell only 11.6 Å wide, so its barrier may depend on that width. For the Sc interstitial, in the perfect crystal: its lowest form has an atom on another element's site, and might come apart. For the Sc interstitial, in the perfect crystal: its route in any direction passes a form with an atom on another element's site, and such routes weren't sought systematically.", "r²SCAN": -4.11, "PBEsol": -4.22, "RPBE": -3.69}], "agreement": {"margin": 0.05, "all methods": {"on_each_member's_sign": {"agree": 6, "disagree": 0}, "on_each_pair's_order": {"agree": 15, "disagree": 0}}, "PBEsol against r²SCAN": {"on_each_member's_sign": {"agree": 6, "disagree": 0}, "on_each_pair's_order": {"agree": 15, "disagree": 0}, "mean_difference": 0.0283, "mean_absolute_difference_as_percent_of_the_mean_size": 7.4, "mean_absolute_difference_in_changes_between_members_as_percent_of_their_mean_size": 16.3}, "RPBE against r²SCAN": {"on_each_member's_sign": {"agree": 6, "disagree": 0}, "on_each_pair's_order": {"agree": 15, "disagree": 0}, "mean_difference": 0.222, "mean_absolute_difference_as_percent_of_the_mean_size": 10.4, "mean_absolute_difference_in_changes_between_members_as_percent_of_their_mean_size": 10.3}}}, {"quantity": "migration barrier in the easiest direction less the perfect crystal's, in eV", "methods_and_checks": ["r²SCAN forms and saddles in the DFT code, from a learned potential's search, with the other methods as single points on those structures, scaled to their own lattices. They're at 0 K, with one defect in a small periodic cell. Each migration barrier counts from the lowest state in its own cell, so an interface that binds the mover can have a higher one than the crystal and still carry more. A migration barrier leaves out the cost of forming the defect. Antisites weren't sought beside a guest, while one of the host's own defects stands for any small group that was found with that atom less or more. Guests weren't tried inside the liner or cap. This sort missed its lab check, of activation energies along wires' interfaces. Differences between liners or caps were off by 0.39 eV, or 128% of their measured size. Real liners and caps are often amorphous, and ours are crystals. Unlike atoms of the wire have changed places beside the clean interface, so some may lie on the other element's sites. Sites here are named by their atoms in the clean cell. So a guest or vacancy in such an atom's place is really on the other sublattice, and its binding includes that antisite's removal, while the other element in its place restores the crystal's order."], "members": [{"member": "H as an interstitial", "r²SCAN": 0.56, "PBEsol": 0.53, "RPBE": 0.53}, {"member": "C as an interstitial", "r²SCAN": -0.4, "PBEsol": -0.32, "RPBE": -0.38}, {"member": "N as an interstitial", "r²SCAN": 0.29, "PBEsol": 0.16, "RPBE": 0.34}, {"member": "O as an interstitial", "r²SCAN": 0.5, "PBEsol": 0.52, "RPBE": 0.41}, {"member": "the Al interstitial", "r²SCAN": 1.41, "PBEsol": 1.6, "RPBE": 1.26}, {"member": "the Sc interstitial", "note": "At the interface its lowest form is Sc on Al and what that has displaced, which in r²SCAN is 1.54 eV under the lowest listed one with no antisite. In the perfect crystal its lowest form is Sc on Al and what that has displaced, which in r²SCAN is 0.26 eV under the lowest listed one with no antisite. For the Sc interstitial, at the interface: its lowest form has an atom on another element's site, and might come apart. For the Sc interstitial, at the interface: its route along [10-1] passes a form with an atom on another element's site, and such routes weren't sought systematically. For the Sc interstitial, at the interface: its highest hop along [10-1] moves 4 atoms at once, by 9.1 Å in all, in a cell only 11.6 Å wide, so its barrier may depend on that width. For the Sc interstitial, in the perfect crystal: its lowest form has an atom on another element's site, and might come apart. For the Sc interstitial, in the perfect crystal: its route in any direction passes a form with an atom on another element's site, and such routes weren't sought systematically.", "r²SCAN": 1.94, "PBEsol": 1.9, "RPBE": 1.75}], "agreement": {"margin": 0.05, "all methods": {"on_each_member's_sign": {"agree": 6, "disagree": 0}, "on_each_pair's_order": {"agree": 14, "disagree": 0, "too_close_to_tell": 1}}, "PBEsol against r²SCAN": {"on_each_member's_sign": {"agree": 6, "disagree": 0}, "on_each_pair's_order": {"agree": 14, "disagree": 0, "too_close_to_tell": 1}, "mean_difference": 0.015, "mean_absolute_difference_as_percent_of_the_mean_size": 9.6, "mean_absolute_difference_in_changes_between_members_as_percent_of_their_mean_size": 13.3}, "RPBE against r²SCAN": {"on_each_member's_sign": {"agree": 6, "disagree": 0}, "on_each_pair's_order": {"agree": 15, "disagree": 0}, "mean_difference": -0.065, "mean_absolute_difference_as_percent_of_the_mean_size": 10.4, "mean_absolute_difference_in_changes_between_members_as_percent_of_their_mean_size": 11.7}}}, {"quantity": "activation energy of that mover's dilute flux in the easiest direction less the perfect crystal's, in eV (with the segregation energy counted)", "methods_and_checks": ["r²SCAN forms and saddles in the DFT code, from a learned potential's search, with the other methods as single points on those structures, scaled to their own lattices. They're at 0 K, with one defect in a small periodic cell. Each migration barrier counts from the lowest state in its own cell, so an interface that binds the mover can have a higher one than the crystal and still carry more. A migration barrier leaves out the cost of forming the defect. Antisites weren't sought beside a guest, while one of the host's own defects stands for any small group that was found with that atom less or more. Guests weren't tried inside the liner or cap. This sort missed its lab check, of activation energies along wires' interfaces. Differences between liners or caps were off by 0.39 eV, or 128% of their measured size. Real liners and caps are often amorphous, and ours are crystals. Unlike atoms of the wire have changed places beside the clean interface, so some may lie on the other element's sites. Sites here are named by their atoms in the clean cell. So a guest or vacancy in such an atom's place is really on the other sublattice, and its binding includes that antisite's removal, while the other element in its place restores the crystal's order."], "members": [{"member": "H as an interstitial", "r²SCAN": -0.48, "PBEsol": -0.44, "RPBE": -0.44}, {"member": "C as an interstitial", "r²SCAN": -1.72, "PBEsol": -1.49, "RPBE": -1.47}, {"member": "N as an interstitial", "r²SCAN": -1.27, "PBEsol": -1.19, "RPBE": -1.07}, {"member": "O as an interstitial", "r²SCAN": -1.4, "PBEsol": -1.23, "RPBE": -1.24}, {"member": "the Al interstitial", "r²SCAN": -1.46, "PBEsol": -1.55, "RPBE": -1.41}, {"member": "the Sc interstitial", "note": "At the interface its lowest form is Sc on Al and what that has displaced, which in r²SCAN is 1.54 eV under the lowest listed one with no antisite. In the perfect crystal its lowest form is Sc on Al and what that has displaced, which in r²SCAN is 0.26 eV under the lowest listed one with no antisite. For the Sc interstitial, at the interface: its lowest form has an atom on another element's site, and might come apart. For the Sc interstitial, at the interface: its route along [10-1] passes a form with an atom on another element's site, and such routes weren't sought systematically. For the Sc interstitial, at the interface: its highest hop along [10-1] moves 4 atoms at once, by 9.1 Å in all, in a cell only 11.6 Å wide, so its barrier may depend on that width. For the Sc interstitial, in the perfect crystal: its lowest form has an atom on another element's site, and might come apart. For the Sc interstitial, in the perfect crystal: its route in any direction passes a form with an atom on another element's site, and such routes weren't sought systematically.", "r²SCAN": -2.17, "PBEsol": -2.32, "RPBE": -1.93}], "agreement": {"margin": 0.05, "all methods": {"on_each_member's_sign": {"agree": 6, "disagree": 0}, "on_each_pair's_order": {"agree": 13, "disagree": 1, "too_close_to_tell": 1}}, "PBEsol against r²SCAN": {"on_each_member's_sign": {"agree": 6, "disagree": 0}, "on_each_pair's_order": {"agree": 13, "disagree": 1, "too_close_to_tell": 1}, "mean_difference": 0.0467, "mean_absolute_difference_as_percent_of_the_mean_size": 8.9, "mean_absolute_difference_in_changes_between_members_as_percent_of_their_mean_size": 27.6}, "RPBE against r²SCAN": {"on_each_member's_sign": {"agree": 6, "disagree": 0}, "on_each_pair's_order": {"agree": 15, "disagree": 0}, "mean_difference": 0.157, "mean_absolute_difference_as_percent_of_the_mean_size": 11.1, "mean_absolute_difference_in_changes_between_members_as_percent_of_their_mean_size": 16.8}}}]}